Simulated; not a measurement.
{"formula": "GeNb3O6", "space_group": "P6_3/mcm", "property": "pair of antisites", "of": {"defect": "Ge and Nb on each other's sites", "charge": 0}, "method": {"name": "r²SCAN supercell, relaxed in a fixed cell", "program": "dft", "known_error": "It wasn't checked against measurement; in our tests larger cells changed it by up to 0.52 eV, and may change it by more where the two atoms aren't neighbours or leave their sites."}, "notes": ["An element's sites are numbered in the order in which the structure lists them."], "values": {"energy_to_exchange_two_nearby_atoms_eV": null}, "structure": {"cell": {"a": 5.083, "c": 11.855}, "sites": [["Ge", "2b", 0, 0, 0], ["Nb", "2a", 0, 0, 0.25], ["Nb", "4c", "1/3", "2/3", 0.25], ["O", "12k", 0.3281, 0, 0.1448]], "relaxed_in": "r²SCAN", "starting_structure": "a guess, made by putting other elements into a known structure and scaling its cell"}, "ground_state": {"method": "r²SCAN", "program": "dft", "energy_above_hull_meV_per_atom": 294, "magnetic_order": "none"}, "notes_on_the_results": {"notes": ["Its energy isn't settled. The crystal itself has a lower form, into which the defect lets it relax. With both atoms back on their own sites, the supercell of 80 atoms relaxes to 12 meV per atom under the crystal, or 1.00 eV in all. There Ge has moved furthest, by 0.43 Å, and to within 0.1 Å the space group is P6_3cm. In a supercell of 80 atoms that repeats every 10.2 Å, the calculation gave 1.52 eV for the exchange of Ge–Nb2 (4.17 Å). The swap is set against the supercell relaxed without it, which lies 1.00 eV under the undistorted crystal. A lone swap's energy in this crystal may be very different, so nothing here counts as a value. A learned potential (PET-OMat) finds the crystal itself ready to distort, as DFT does, so DFT started from the undistorted crystal. Other minima weren't looked for, and one may be lower."]}, "run_times": {"this_property": ["The learned potential PET-OMat, relaxations of a supercell with an antisite pair (80 atoms, 2 defect positions): 49 s on 16 vCPUs (AMD EPYC).", "r²SCAN relaxation in a fixed cell, 4 runs (80 atoms, 3×3×3 k-mesh): from 99 s (10 steps) to 6.0 min (21 steps) on 16 vCPUs (AMD EPYC), summing to 13 min.", "r²SCAN single point, 6 runs: from 10 s (20 atoms, 720 k-points) to 7.0 min (80 atoms, 180 k-points) on 16 vCPUs (AMD EPYC), summing to 20 min.", "r²SCAN single point (20 atoms, 108 k-points): 7 s on 4 vCPUs (AMD EPYC).", "Together these used 9.0 vCPU-hours.", "Its runs, timed or not, include those on the perfect crystal."]}}